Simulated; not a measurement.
{"title": "Ordered monolayers of R–PO(OH)₂ (R = 1H,1H,2H,2H-perfluorodecyl) on bare Cu(111)", "method": "Plane-wave PAW DFT in VASP 6.6.1, at 0 K with no vibrations. rev-vdW-DF2 relaxed the structures, and r²SCAN+rVV10, optB88-vdW and BEEF-vdW are single points on those. The three vdW-DFs use VASP's recommended PAW datasets at 500 eV, and r²SCAN+rVV10 harder ones at 600 eV. The single points have real-space projectors, a dipole correction and on a metal a finer mesh of k-points than the relaxations. Smearing is Gaussian, of 0.15 eV on a metal and otherwise 0.03, and energies are extrapolated to none. At each density, rigid molecules with extended chains were packed from random starts, the learned potential PET-MAD-S with D3 relaxed and varied the best of those, and DFT relaxed the lowest few. The free molecule is the lowest of up to four conformers, with its chain extended.", "known_errors": "This kind of calculation missed our marks against measured monolayers, each of which was compared at its measured density, or else at the one with the lowest energy per molecule. For 33 layers the change of work function was off by 0.5 to 0.6 eV (69 to 87%, by the functional), mostly too negative, which is about as poor as guessing one value. Only 8 of those were measured from a clean face, and there rev-vdW-DF2 was off by 0.4 eV (56%). The tilts of 22 were off by 23° (109%), mostly too large. The thicknesses of 13 were off by 18%, and the densities of 18 by 19%, both mostly too small. The energies are unchecked. A second, harder search of 55 random layers found a packing over 0.1 eV lower for 3 of them, by up to 0.3 eV (16%). It moved their changes of work function, which depend strongly on the packing, by about 0.14 eV (12%) on average, and by up to 1.6 eV. Finer k-points moved 16 layers' energies by at most 0.02 eV (0.3% on average). The layer is a perfect crystal with at most three molecules in its cell, on a flat face. So small a cell can space the heads unevenly, which overstates a layer's crowding. A real layer has disordered chains, domains and pinholes, and may rebuild the face, as thiolates do on Cu, Ag and Au by binding adatoms. The search started from the stated form of the head, with acidic protons free to move, so another form may be lower. No barrier to forming the layer, or to its falling apart, was calculated. The energies leave out the entropy that a gas loses on binding, and any solvent, so they don't by themselves say which density forms. ", "face": {"name": "bare Cu(111)", "made": "The slab was cut from the bulk crystal, with 4 atomic layers. The lowest 2 are held at the bulk's places. It keeps the lattice constants of r²SCAN+rVV10, and was relaxed again in each layer's own cell."}, "molecule": {"formula": "C₁₀H₆F₁₇O₃P", "smiles": "OP(=O)(O)CCC(F)(F)C(F)(F)C(F)(F)C(F)(F)C(F)(F)C(F)(F)C(F)(F)C(F)(F)F", "R": "1H,1H,2H,2H-perfluorodecyl"}, "equation": "R–PO(OH)₂ → RPO₃* + H₂", "notation": "* marks what is on the face, and a negative energy is downhill from the clean face and the gas. A tilt is from the face's normal, and the thickness runs from the clean face's highest atom to each molecule's highest, both other than H, and is averaged over the cell's molecules. The change of work function is that of the vacuum level over the face, against that under the slab.", "layers": [{"molecules_per_nm²": 3.64, "area_per_molecule_Å²": 27.4, "molecules_in_the_cell": 2, "k_points": "4×8", "energy_of_the_equation_per_molecule_eV": {"rev-vdW-DF2": -1.26, "r²SCAN+rVV10": -1.84, "optB88-vdW": -1.91, "BEEF-vdW": -1.08}, "energy_per_area_in_rev-vdW-DF2_eV_per_nm²": -4.6, "change_of_work_function_eV": {"rev-vdW-DF2": 1.27, "r²SCAN+rVV10": 1.28, "optB88-vdW": 1.32, "BEEF-vdW": 1.5}, "work_function_of_the_clean_slab_eV": {"rev-vdW-DF2": 5.05, "r²SCAN+rVV10": 4.93, "optB88-vdW": 5.06, "BEEF-vdW": 4.97}, "tilt_of_each_tail_degrees": [29, 30], "thickness_Å": 15.3, "gauche_bonds_within_the_cell's_tails": 0, "each_molecule's_bonds_to_the_face_Å": ["O–Cu 2.02, O–Cu 2.06, O–Cu 2.12, O–Cu 2.16, O–Cu 2.38, O–Cu 2.38, O–Cu 2.40", "O–Cu 2.04, O–Cu 2.05, O–Cu 2.07, O–Cu 2.15, O–Cu 2.30"], "packings_relaxed_with_the_potential": 80, "DFT's_other_packings_above_it_eV_per_molecule": [0.0, 0.0]}, {"molecules_per_nm²": 3.04, "area_per_molecule_Å²": 32.9, "molecules_in_the_cell": 1, "k_points": "6×8", "energy_of_the_equation_per_molecule_eV": {"rev-vdW-DF2": -1.22, "r²SCAN+rVV10": -1.71, "optB88-vdW": -1.82, "BEEF-vdW": -1.07}, "energy_per_area_in_rev-vdW-DF2_eV_per_nm²": -3.7, "change_of_work_function_eV": {"rev-vdW-DF2": 1.21, "r²SCAN+rVV10": 1.23, "optB88-vdW": 1.29, "BEEF-vdW": 1.41}, "work_function_of_the_clean_slab_eV": {"rev-vdW-DF2": 5.06, "r²SCAN+rVV10": 4.94, "optB88-vdW": 5.06, "BEEF-vdW": 4.98}, "tilt_of_each_tail_degrees": [42], "thickness_Å": 13.8, "gauche_bonds_within_the_cell's_tails": 0, "each_molecule's_bonds_to_the_face_Å": ["O–Cu 2.02, O–Cu 2.02, O–Cu 2.06, O–Cu 2.07"], "packings_relaxed_with_the_potential": 80, "DFT's_other_packings_above_it_eV_per_molecule": [0.01, 0.03]}, {"molecules_per_nm²": 2.6, "area_per_molecule_Å²": 38.4, "molecules_in_the_cell": 1, "k_points": "7×7", "energy_of_the_equation_per_molecule_eV": {"rev-vdW-DF2": -1.1, "r²SCAN+rVV10": -1.53, "optB88-vdW": -1.63, "BEEF-vdW": -0.95}, "energy_per_area_in_rev-vdW-DF2_eV_per_nm²": -2.9, "change_of_work_function_eV": {"rev-vdW-DF2": 0.86, "r²SCAN+rVV10": 0.85, "optB88-vdW": 0.9, "BEEF-vdW": 1.05}, "work_function_of_the_clean_slab_eV": {"rev-vdW-DF2": 5.08, "r²SCAN+rVV10": 4.97, "optB88-vdW": 5.09, "BEEF-vdW": 4.99}, "tilt_of_each_tail_degrees": [49], "thickness_Å": 12.6, "gauche_bonds_within_the_cell's_tails": 0, "each_molecule's_bonds_to_the_face_Å": ["O–Cu 2.00, O–Cu 2.03, O–Cu 2.03, O–Cu 2.12"], "packings_relaxed_with_the_potential": 73, "DFT's_other_packings_above_it_eV_per_molecule": [0.0, 0.03]}], "between_the_densities": {"molecules_per_nm²_with_the_lowest_energy_per_molecule": {"rev-vdW-DF2": 3.64, "r²SCAN+rVV10": 3.64, "optB88-vdW": 3.64, "BEEF-vdW": 3.64}, "one_density_is_within_0.05_eV_of_the_lowest_in_every_method": true, "energy_of_each_added_molecule_eV": {"from 2.60 to 3.04 per nm²": {"rev-vdW-DF2": -2.0, "r²SCAN+rVV10": -2.8, "optB88-vdW": -3.0, "BEEF-vdW": -1.8}, "from 3.04 to 3.64 per nm²": {"rev-vdW-DF2": -1.4, "r²SCAN+rVV10": -2.5, "optB88-vdW": -2.3, "BEEF-vdW": -1.1}}, "note": "An added molecule's energy is a small difference between two layers, which magnifies their errors several times."}, "structure_of_one_layer": {"molecules_per_nm²": 3.04, "cell_Å": [[5.035, 4.36, 0.0], [-2.518, 4.36, 0.0], [0.0, 0.0, 42.0]], "atoms_Å": ["Cu 0.00 1.45 1.00 held", "Cu -1.26 5.09 3.06 held", "Cu 0.00 4.35 5.13", "Cu 1.28 3.65 7.37", "Cu 1.26 3.63 1.00 held", "Cu 2.52 2.91 3.06 held", "Cu 1.28 6.54 5.14", "Cu 2.54 5.81 7.29", "Cu 2.52 5.81 1.00 held", "Cu 3.78 5.09 3.06 held", "Cu 5.04 4.36 5.11", "Cu -1.23 3.63 7.10", "Cu -1.26 3.63 1.00 held", "Cu 0.00 2.91 3.06 held", "Cu 1.25 2.19 5.17", "Cu 0.04 5.83 7.18", "Cu 0.00 5.81 1.00 held", "Cu 1.26 5.09 3.06 held", "Cu 2.50 4.36 5.21", "Cu 3.76 3.62 7.21", "Cu 3.78 3.63 1.00 held", "Cu 2.52 7.27 3.06 held", "Cu 3.79 6.51 5.13", "Cu 0.06 1.37 7.21", "O 3.09 7.09 8.81", "P 4.49 6.97 9.57", "O 5.42 8.15 9.17", "O 5.11 5.60 9.23", "C 4.08 7.10 11.32", "C 2.88 6.21 11.69", "C 2.42 6.56 13.09", "F 2.07 7.91 13.14", "F 3.45 6.38 13.99", "C 1.20 5.74 13.60", "F 0.12 6.06 12.80", "F 1.47 4.41 13.42", "C 0.83 5.97 15.11", "F 0.73 7.32 15.32", "F 1.86 5.48 15.86", "C -0.48 5.28 15.60", "F -0.32 3.93 15.43", "F -1.54 5.70 14.84", "C -0.84 5.56 17.11", "F -1.01 6.91 17.25", "F 0.20 5.16 17.90", "C -2.14 4.86 17.63", "F -3.21 5.42 17.00", "F -2.10 3.53 17.32", "C -2.34 4.98 19.18", "F -2.09 6.26 19.58", "F -1.46 4.14 19.80", "C -3.77 4.61 19.68", "F -3.76 4.61 21.04", "F -4.12 3.38 19.25", "F -4.69 5.50 19.26", "H 3.85 8.17 11.49", "H 4.97 6.85 11.92", "H 3.15 5.15 11.66", "H 2.04 6.38 11.00"]}, "run_times": ["rev-vdW-DF2 relaxation of a molecule in VASP, with the learned potential PET-MAD-S choosing the steps, 3 runs (37 atoms): 749 to 2,086 s each on 32 vCPUs (AMD EPYC).", "single points of a molecule in VASP, in rev-vdW-DF2, optB88-vdW, BEEF-vdW (37 atoms): 1,159 s on 32 vCPUs (AMD EPYC).", "single points of a molecule in VASP, in r²SCAN+rVV10 (37 atoms): 684 s on 32 vCPUs (AMD EPYC).", "rev-vdW-DF2 relaxation of a molecule in VASP, with the learned potential PET-MAD-S choosing the steps (2 atoms): 160 s on 8 vCPUs (AMD EPYC).", "single points of a molecule in VASP, in rev-vdW-DF2, optB88-vdW, BEEF-vdW (2 atoms): 206 s on 8 vCPUs (AMD EPYC).", "single points of a molecule in VASP, in r²SCAN+rVV10 (2 atoms): 183 s on 8 vCPUs (AMD EPYC).", "search over packings with the learned potential PET-MAD-S and D3 (110 atoms): 720 s on 32 vCPUs (AMD EPYC).", "rev-vdW-DF2 relaxation in VASP, with the learned potential PET-MAD-S choosing the steps, 9 runs (59 to 110 atoms): 2,218 to 6,105 s each on 32 vCPUs (AMD EPYC, Intel Xeon).", "rev-vdW-DF2 relaxation in VASP, with the learned potential PET-MAD-S choosing the steps, 6 runs (24 to 40 atoms): 709 to 2,862 s each on 16 vCPUs (AMD EPYC).", "single points in VASP, in rev-vdW-DF2, optB88-vdW, BEEF-vdW, 3 runs (59 to 110 atoms): 1,849 to 5,112 s each on 32 vCPUs (AMD EPYC).", "single points in VASP, in r²SCAN+rVV10, 6 runs (24 to 110 atoms): 1,350 to 8,063 s each on 32 vCPUs (AMD EPYC, Intel Xeon).", "single points in VASP, in rev-vdW-DF2, with spin, 3 runs (59 to 110 atoms): 850 to 2,573 s each on 32 vCPUs (AMD EPYC).", "single points in VASP, in rev-vdW-DF2, optB88-vdW, BEEF-vdW, 3 runs (24 to 40 atoms): 1,524 to 4,590 s each on 16 vCPUs (AMD EPYC).", "search over packings with the learned potential PET-MAD-S and D3, 2 runs (59 to 63 atoms): 551 to 555 s each on 16 vCPUs (AMD EPYC)."]}